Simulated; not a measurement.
{"series": "Guests at the Σ3 (111)[1-10] symmetric tilt boundary of Al (fcc)", "what_changes": "the guest", "about": "These values are gathered from the members' own records, and the series may have further members that aren't given here. A pair of members is compared in the methods that have both. The methods disagree on it if two put it in opposite orders, each by more than any stated margin, and it's otherwise too close to tell if one is within that margin. Signs are counted likewise. A percentage is null where the mean size is within the margin. Agreement between methods doesn't show that they're right.", "quantities": [{"quantity": "segregation energy, in eV: the guest's lowest form at the boundary less its lowest in the bulk, so negative where it's bound", "methods_and_checks": ["r²SCAN relaxations, from a learned potential's search, with the other methods as single points on those structures, scaled to their own lattices. They're at 0 K, with one guest in a small periodic cell. In our tests on 14 cases in metals, twice the area moved the lowest segregation energy by 0.04 eV on average (6% of the mean size, and at most 0.20 eV), and the change in the work of separation by 0.05 eV on average (5% of the mean size, and at most 0.39 eV). Harder searches on other potentials found a form over 0.05 eV lower, in the bulk or at the boundary, in none of 40 random cases, and on the faces in 1 of 40. This sort missed its lab check, of segregation energies in metals. Differences between guests' enthalpies in one metal were off by 0.43 eV, or 139% of their measured size. The median of three of our higher-energy boundaries stood for a polycrystal. Ours is the lowest site's energy at 0 K, while a measurement is made hot, and averages over many sites."], "members": [{"member": "H", "r²SCAN": -0.03, "PBEsol": -0.05, "RPBE": -0.03}, {"member": "O", "r²SCAN": -0.01, "PBEsol": -0.01, "RPBE": -0.01}, {"member": "F", "r²SCAN": -0.03, "PBEsol": -0.04, "RPBE": -0.04}, {"member": "Mg", "r²SCAN": -0.03, "PBEsol": -0.03, "RPBE": -0.03}, {"member": "Si", "r²SCAN": -0.04, "PBEsol": -0.02, "RPBE": -0.02}, {"member": "Ti", "note": "In our tests transition metals in aluminium still felt their images in cells of this size, so the values may be off by about 0.1 eV, which can be all of a weak binding.", "r²SCAN": 0.0, "PBEsol": -0.03, "RPBE": -0.04}, {"member": "Ni", "note": "In our tests transition metals in aluminium still felt their images in cells of this size, so the values may be off by about 0.1 eV, which can be all of a weak binding.", "r²SCAN": 0.0, "PBEsol": -0.01, "RPBE": 0.0}, {"member": "Cu", "r²SCAN": 0.01, "PBEsol": 0.01, "RPBE": 0.01}, {"member": "Zr", "note": "In our tests transition metals in aluminium still felt their images in cells of this size, so the values may be off by about 0.1 eV, which can be all of a weak binding.", "r²SCAN": -0.1, "PBEsol": -0.12, "RPBE": -0.12}], "agreement": {"margin": 0.05, "all methods": {"on_each_member's_sign": {"agree": 1, "disagree": 0, "too_close_to_tell": 8}, "on_each_pair's_order": {"agree": 8, "disagree": 0, "too_close_to_tell": 28}}, "PBEsol against r²SCAN": {"on_each_member's_sign": {"agree": 1, "disagree": 0, "too_close_to_tell": 8}, "on_each_pair's_order": {"agree": 8, "disagree": 0, "too_close_to_tell": 28}, "mean_difference": -0.00778, "mean_absolute_difference_as_percent_of_the_mean_size": null, "mean_absolute_difference_in_changes_between_members_as_percent_of_their_mean_size": null}, "RPBE against r²SCAN": {"on_each_member's_sign": {"agree": 1, "disagree": 0, "too_close_to_tell": 8}, "on_each_pair's_order": {"agree": 8, "disagree": 0, "too_close_to_tell": 28}, "mean_difference": -0.00556, "mean_absolute_difference_as_percent_of_the_mean_size": null, "mean_absolute_difference_in_changes_between_members_as_percent_of_their_mean_size": null}}}, {"quantity": "change in the ideal work of separation, in eV for each guest, when the boundary is parted into two free faces, with the guest in its lowest form on or just under either face", "methods_and_checks": ["r²SCAN relaxations, from a learned potential's search, with the other methods as single points on those structures, scaled to their own lattices. They're at 0 K, with one guest in a small periodic cell. In our tests on 14 cases in metals, twice the area moved the lowest segregation energy by 0.04 eV on average (6% of the mean size, and at most 0.20 eV), and the change in the work of separation by 0.05 eV on average (5% of the mean size, and at most 0.39 eV). Harder searches on other potentials found a form over 0.05 eV lower, in the bulk or at the boundary, in none of 40 random cases, and on the faces in 1 of 40. This sort passed its lab check, of the sign of a guest's effect on cohesion in metals. Most of those measurements are loose, and the size of the change is unchecked."], "members": [{"member": "H", "r²SCAN": -0.56, "PBEsol": -0.44, "RPBE": -0.48}, {"member": "O", "r²SCAN": -0.88, "PBEsol": -0.74, "RPBE": -0.84}, {"member": "F", "r²SCAN": -1.59, "PBEsol": -1.53, "RPBE": -1.66}, {"member": "Mg", "r²SCAN": -0.27, "PBEsol": -0.27, "RPBE": -0.25}, {"member": "Si", "r²SCAN": -0.1, "PBEsol": -0.04, "RPBE": -0.07}, {"member": "Ti", "note": "In our tests transition metals in aluminium still felt their images in cells of this size, so the values may be off by about 0.1 eV, which can be all of a weak binding.", "r²SCAN": 0.1, "PBEsol": 0.18, "RPBE": 0.19}, {"member": "Ni", "note": "In our tests transition metals in aluminium still felt their images in cells of this size, so the values may be off by about 0.1 eV, which can be all of a weak binding.", "r²SCAN": 0.06, "PBEsol": 0.04, "RPBE": 0.02}, {"member": "Cu", "r²SCAN": 0.03, "PBEsol": 0.01, "RPBE": 0.0}, {"member": "Zr", "note": "In our tests transition metals in aluminium still felt their images in cells of this size, so the values may be off by about 0.1 eV, which can be all of a weak binding.", "r²SCAN": 0.11, "PBEsol": 0.2, "RPBE": 0.22}], "agreement": {"margin": 0.05, "all methods": {"on_each_member's_sign": {"agree": 6, "disagree": 0, "too_close_to_tell": 3}, "on_each_pair's_order": {"agree": 31, "disagree": 0, "too_close_to_tell": 5}}, "PBEsol against r²SCAN": {"on_each_member's_sign": {"agree": 6, "disagree": 0, "too_close_to_tell": 3}, "on_each_pair's_order": {"agree": 31, "disagree": 0, "too_close_to_tell": 5}, "mean_difference": 0.0567, "mean_absolute_difference_as_percent_of_the_mean_size": 15.9, "mean_absolute_difference_in_changes_between_members_as_percent_of_their_mean_size": 11.2}, "RPBE against r²SCAN": {"on_each_member's_sign": {"agree": 7, "disagree": 0, "too_close_to_tell": 2}, "on_each_pair's_order": {"agree": 32, "disagree": 0, "too_close_to_tell": 4}, "mean_difference": 0.0256, "mean_absolute_difference_as_percent_of_the_mean_size": 13.8, "mean_absolute_difference_in_changes_between_members_as_percent_of_their_mean_size": 12.0}}}]}